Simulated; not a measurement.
{"material": "Cmc2₁ HfGeTe₄(010) on Immm CsO(011)", "family": "junctions of semiconductors and insulators", "design": {"substrate": "CsO", "film": "HfGeTe4", "fit": 1}, "method": "One abrupt interface between two stoichiometric slabs in vacuum, at 0 K, with the film strained to the substrate. Indices are on the axes of each space group's standard setting. Each crystal was relaxed beforehand in r²SCAN+rVV10 in VASP. The learned potential PET-MAD ranked its faces and endings, and with D3 chose the arrangement, and but for magnetic metals and some other magnets set the film's thinning and inner displacements and each slab's far face, which DFT holds as they are. r²SCAN+rVV10 in our DFT code (PAW, 480 eV, dipole correction) relaxed up to 6 Å on each side of the interface, and the same atoms of each slab alone, for up to three pairs of endings. The values are those of the pair with the highest work of separation less the cost of its two cuts, which is the potential's less what the bare slabs gain in DFT. Band edges are those of the unstrained bulk crystals in HSE06, plus any spin–orbit shift from r²SCAN in VASP, lined up by the atoms' potentials in each slab's middle, and followed to the interface along any field there.", "check_against_measurements": {"summary": "The valence offsets were compared with published measurements on 103 pairs, whatever face was measured, and the conduction offsets on 40, many of them derived from measured gaps. They were 0.91 and 0.93 eV off (root mean square). Half of the valence offsets were within 0.38 eV, but 19 missed by over 1 eV, and the worst by 3.9 eV. Sorted afterwards, those with a face that is said to be made neutral by a partly filled plane, or with a warning of a field, did no better than predicting no change, and those with a gap of over 6 eV were about 1.2 eV off. The work and the dipole are unchecked. About a fifth of the library was added after this comparison: most of its magnets, ordered alloys and semimetals, every crystal of over 24 atoms, and those with Pr, Nd or a noble gas.", "properties": {"valence offset": {"bar": "missed, with a mean error in a change of 0.92 eV, against a bar of 0.35 and 1.76 for predicting no change", "least_change_taken_as_resolved": "0.95 eV"}, "conduction offset": {"bar": "missed, with a mean error in a change of 0.70 eV, against a bar of 0.35 and 1.42 for predicting no change", "least_change_taken_as_resolved": "0.95 eV"}}}, "known_limit": "Our DFT code often warns that a k-mesh, which is shifted off Γ, lacks the crystal's symmetry. For 107 bulk crystals with that warning, the HSE06 gaps were within 0.1 eV of VASP's. Its effect on the slabs is untested.", "warnings": ["Spin–orbit coupling may close or invert HfGeTe₄'s gap, which these edges don't allow for, so they may be out by a few tenths of an eV.", "Nothing tests how far the two crystals would react in time, or whether this interface could be grown. Other faces, endings or oxygen contents can give very different values."], "caution": "Some of these results are doubtful; see the notes after them.", "substrate": {"formula": "CsO", "space_group": "Immm", "lattice_lengths_A": [4.281, 6.384, 7.485], "face": "(011)", "cells_in_the_ending": 1, "outer_planes_before_relaxing": "Cs, O at 0.6 Å, O at 1.8 Å, Cs at 2.4 Å", "on_the_relaxed_bare_face": "each element's outermost atom lies at a depth of 0.0 Å for Cs and 0.7 Å for O", "hse06_gap_eV": 3.23, "r2scan_rvv10_gap_without_spin_orbit_coupling_eV": 2.08, "spin_orbit_coupling_included": true, "bare_ionisation_energy_eV": 2.47, "bare_electron_affinity_eV": -0.76}, "film": {"formula": "HfGeTe4", "space_group": "Cmc2_1", "lattice_lengths_A": [3.98, 16.195, 11.036], "face": "(010)", "cells_in_the_ending": 1, "outer_planes_before_relaxing": "Te, Te at 1.3 Å, Te at 1.6 Å, Hf at 2.2 Å", "on_the_relaxed_bare_face": "each element's outermost atom lies at a depth of 0.0 Å for Te, 2.2 Å for Hf and 3.4 Å for Ge", "note": "The lattice lengths are the unstrained crystal's, and the bare levels the strained film's.", "hse06_gap_eV": 0.65, "r2scan_rvv10_gap_without_spin_orbit_coupling_eV": 0.48, "spin_orbit_coupling_included": true, "bare_ionisation_energy_eV": 4.62, "bare_electron_affinity_eV": 3.97}, "fit": "3 cells of HfGeTe₄(010) on 6 of CsO(011), with [001] along [11-1], in 126.3 Å² and 204 atoms; the film is strained by −0.9% and −3.3% in the plane and +2.4% along its normal", "values": {"valence_offset_eV": 0.47, "conduction_offset_eV": -2.1, "work_of_separation_J_per_m2": 0.26, "shortest_distance_across_A": 3.65, "interface_dipole_eV": 2.63, "alignment": "straddling (type I), with the lower conduction edge in HfGeTe₄ and the higher valence edge in HfGeTe₄"}, "standard_errors": {}, "definitions": {"valence_offset_eV": "The film's valence edge less the substrate's.", "conduction_offset_eV": "The film's conduction edge less the substrate's.", "work_of_separation_J_per_m2": "The energy to part the interface into two relaxed slabs, with the film still strained.", "shortest_distance_across_A": "The shortest distance between an atom of the substrate and one of the film.", "interface_dipole_eV": "How far joining raises the film's levels against the substrate's, from where a common vacuum level puts them."}, "search": ["the learned potential PET-MAD, with D3's dispersion, relaxed 32 placings, and has a work of separation of 0.41 J/m² for this one", "CsO ends, before relaxing and in one cell of its face, in Cs, O at 0.6 Å, O at 1.8 Å, Cs at 2.4 Å", "HfGeTe₄ ends, before relaxing and in one cell of its face, in Te, Te at 1.3 Å, Te at 1.6 Å, Hf at 2.2 Å"], "other_endings": [], "bonding": "shortest distance across 3.65 Å (Te–Cs, the film's atom first); contacts within 1.17 times their covalent radii and 0.7 Å of both atoms' shortest: Te–Cs 8.7 per nm² at 3.65–4.45 Å", "structure": {"cell_A": [[4.281, 9.837, 0.0], [-10.702, 4.919, 0.0], [0.0, 0.0, 57.6]], "symbols": "Cs O O Cs Cs O O Cs Cs O O Cs Cs O O Cs Cs O O Cs Cs O O Cs Cs O O Cs Cs O O Cs Cs O O Cs Cs O O Cs Cs O O Cs Cs O O Cs Cs O O Cs Cs O O Cs Cs O O Cs Cs O O Cs Cs O O Cs Cs O O Cs Cs O O Cs Cs O O Cs Cs O O Cs Cs O O Cs Cs O O Cs Cs O O Cs Te Te Te Hf Te Ge Ge Te Hf Te Te Te Te Te Te Hf Te Ge Ge Te Hf Te Te Te Te Te Te Hf Te Ge Ge Te Hf Te Te Te Te Te Te Hf Te Ge Ge Te Hf Te Te Te Te Te Te Hf Te Ge Ge Te Hf Te Te Te Te Te Te Hf Te Ge Ge Te Hf Te Te Te Te Te Te Hf Te Ge Ge Te Hf Te Te Te Te Te Te Hf Te Ge Ge Te Hf Te Te Te Te Te Te Hf Te Ge Ge Te Hf Te Te Te", "substrate_atoms": 96, "positions_from_the_learned_potential_A": [[-6.44, 6.5, 6.81], [-6.44, 9.57, 7.53], [-4.3, 5.66, 8.65], [-4.29, 8.68, 9.29], [-4.28, 5.82, 11.75], [-4.28, 8.83, 12.39], [-4.28, 9.81, 13.53], [-6.42, 7.9, 14.17], [-6.42, 5.04, 16.61], [-6.42, 8.05, 17.25], [-6.42, 9.03, 18.39], [-4.28, 7.12, 19.03], [-6.43, 9.2, 21.56], [-4.31, 7.25, 21.95], [-4.27, 8.2, 23.09], [-6.36, 6.38, 24.04], [-0.02, 1.58, 6.81], [-0.02, 4.65, 7.53], [-8.58, 5.66, 8.65], [-8.57, 8.68, 9.29], [-8.56, 5.82, 11.75], [-8.56, 8.83, 12.39], [-8.56, 9.81, 13.53], [0.0, 2.98, 14.17], [-0.0, 0.12, 16.61], [0.0, 3.13, 17.25], [-0.0, 4.11, 18.39], [-8.56, 7.12, 19.03], [0.08, 4.2, 21.55], [-8.55, 7.18, 22.13], [-8.53, 8.19, 23.22], [0.06, 1.57, 24.24], [-2.16, 6.5, 6.81], [-2.16, 9.57, 7.53], [-0.02, 5.66, 8.65], [-0.01, 8.68, 9.29], [-0.0, 5.82, 11.75], [0.0, 8.83, 12.39], [-0.0, 9.81, 13.53], [-2.14, 7.9, 14.17], [-2.14, 5.04, 16.61], [-2.14, 8.05, 17.25], [-2.14, 9.03, 18.39], [0.0, 7.12, 19.03], [-2.12, 9.27, 21.51], [0.11, 7.35, 21.95], [0.07, 8.31, 23.09], [-2.07, 6.41, 23.7], [-4.3, 11.42, 6.81], [-8.58, 4.65, 7.53], [-2.16, 10.58, 8.65], [-6.43, 3.76, 9.29], [-2.14, 10.74, 11.75], [-6.42, 3.91, 12.39], [-6.42, 4.89, 13.53], [-4.28, 12.82, 14.17], [-4.28, 9.96, 16.61], [-4.28, 12.97, 17.25], [-8.56, 4.11, 18.39], [-2.14, 12.04, 19.03], [-8.46, 4.24, 21.57], [-2.07, 12.09, 22.24], [-6.35, 3.3, 23.29], [-4.25, 11.34, 24.24], [2.12, 6.5, 6.81], [2.12, 9.57, 7.53], [-6.44, 10.58, 8.65], [-6.43, 13.59, 9.29], [-6.42, 10.74, 11.75], [-6.42, 13.75, 12.39], [-6.42, 14.73, 13.53], [2.14, 7.9, 14.17], [2.14, 5.04, 16.61], [2.14, 8.05, 17.25], [2.14, 9.03, 18.39], [-6.42, 12.04, 19.03], [2.27, 9.26, 21.52], [-6.3, 12.18, 22.14], [-6.3, 13.19, 23.22], [2.21, 6.56, 24.01], [-0.02, 11.42, 6.81], [-4.3, 4.65, 7.53], [2.12, 10.58, 8.65], [-2.15, 3.76, 9.29], [2.14, 10.74, 11.75], [-2.14, 3.91, 12.39], [-2.14, 4.89, 13.53], [-4.28, 2.98, 14.17], [0.0, 9.96, 16.61], [-4.28, 3.13, 17.25], [-4.28, 4.11, 18.39], [-2.14, 2.21, 19.03], [-4.27, 4.17, 21.55], [-2.09, 2.28, 22.19], [-2.09, 3.35, 23.22], [0.07, 11.37, 24.3], [0.17, 11.41, 50.79], [-3.12, 3.78, 49.5], [0.86, 8.14, 49.18], [-2.19, 1.07, 48.64], [-0.41, 5.2, 47.42], [-1.07, 8.62, 47.39], [-1.43, 2.87, 46.65], [-0.04, 10.95, 46.62], [1.71, 5.15, 45.4], [0.52, 2.42, 44.89], [0.78, 7.85, 44.59], [-0.19, 5.68, 43.21], [1.96, 10.59, 42.56], [-1.37, 2.93, 41.18], [-0.9, 8.98, 40.88], [-3.99, 1.87, 40.37], [1.38, 4.39, 39.13], [0.72, 7.78, 39.11], [-3.21, 3.68, 38.37], [1.73, 10.13, 38.35], [-0.07, 5.97, 37.11], [-1.26, 3.24, 36.6], [2.56, 7.03, 36.3], [-1.97, 6.5, 34.92], [0.17, 11.41, 34.27], [-3.15, 3.75, 32.89], [0.88, 8.16, 32.59], [-2.21, 1.04, 32.1], [-0.4, 5.2, 30.87], [-1.06, 8.61, 30.84], [-1.44, 2.87, 30.1], [-0.05, 10.94, 30.06], [1.75, 5.17, 28.88], [0.51, 2.4, 28.31], [0.81, 7.86, 27.94], [-0.23, 5.56, 26.8], [-3.4, 13.05, 50.79], [-6.69, 5.42, 49.5], [-2.71, 9.78, 49.18], [-5.76, 2.71, 48.64], [-3.97, 6.84, 47.42], [-4.64, 10.26, 47.39], [-5.0, 4.51, 46.65], [-3.61, 12.59, 46.62], [-1.85, 6.79, 45.4], [-3.05, 4.06, 44.89], [-2.79, 9.49, 44.59], [-3.75, 7.32, 43.21], [-1.61, 12.23, 42.56], [-4.93, 4.57, 41.18], [-4.47, 10.62, 40.88], [-7.56, 3.51, 40.37], [-2.19, 6.03, 39.13], [-2.85, 9.42, 39.11], [-6.78, 5.32, 38.37], [-1.83, 11.77, 38.35], [-3.64, 7.61, 37.11], [-4.83, 4.88, 36.6], [-1.0, 8.67, 36.3], [-5.54, 8.14, 34.92], [-3.4, 13.05, 34.27], [-6.72, 5.39, 32.89], [-2.68, 9.8, 32.59], [-5.78, 2.68, 32.1], [-3.97, 6.85, 30.88], [-4.63, 10.26, 30.85], [-5.01, 4.52, 30.11], [-3.62, 12.58, 30.06], [-1.84, 6.82, 28.89], [-3.08, 4.03, 28.3], [-2.74, 9.54, 27.96], [-3.79, 7.27, 26.8], [3.74, 9.77, 50.79], [0.44, 2.15, 49.5], [-6.27, 11.42, 49.18], [-9.33, 4.35, 48.64], [-7.54, 8.48, 47.42], [2.5, 6.98, 47.39], [-8.56, 6.15, 46.65], [3.52, 9.31, 46.62], [-5.42, 8.43, 45.4], [-6.62, 5.7, 44.89], [-6.35, 11.13, 44.59], [-7.32, 8.96, 43.21], [-5.18, 13.87, 42.56], [-8.5, 6.21, 41.18], [2.67, 7.34, 40.88], [-0.43, 0.23, 40.37], [-5.75, 7.67, 39.13], [-6.41, 11.06, 39.11], [0.36, 2.04, 38.37], [-5.4, 13.41, 38.35], [-7.21, 9.25, 37.11], [-8.4, 6.52, 36.6], [-4.57, 10.31, 36.3], [1.6, 4.86, 34.92], [3.74, 9.77, 34.27], [0.42, 2.11, 32.89], [-6.25, 11.44, 32.59], [-9.34, 4.32, 32.1], [-7.54, 8.49, 30.87], [2.5, 6.97, 30.84], [-8.56, 6.15, 30.12], [3.51, 9.3, 30.06], [-5.4, 8.47, 28.89], [-6.63, 5.7, 28.31], [-6.3, 11.19, 28.0], [-7.32, 8.96, 26.72]], "relaxed_positions_A": [[-6.44, 6.5, 6.81], [-6.44, 9.57, 7.53], [-4.3, 5.66, 8.65], [-4.29, 8.68, 9.29], [-4.28, 5.82, 11.75], [-4.28, 8.83, 12.39], [-4.28, 9.81, 13.53], [-6.42, 7.9, 14.17], [-6.42, 5.04, 16.61], [-6.42, 8.05, 17.25], [-6.42, 9.03, 18.39], [-4.28, 7.12, 19.03], [-6.44, 9.22, 21.56], [-4.32, 7.27, 21.98], [-4.27, 8.2, 23.1], [-6.36, 6.33, 24.0], [-0.02, 1.58, 6.81], [-0.02, 4.65, 7.53], [-8.58, 5.66, 8.65], [-8.57, 8.68, 9.29], [-8.56, 5.82, 11.75], [-8.56, 8.83, 12.39], [-8.56, 9.81, 13.53], [0.0, 2.98, 14.17], [0.0, 0.12, 16.61], [0.0, 3.13, 17.25], [0.0, 4.11, 18.39], [-8.56, 7.12, 19.03], [0.08, 4.2, 21.53], [-8.55, 7.18, 22.17], [-8.52, 8.18, 23.24], [0.03, 1.56, 24.22], [-2.16, 6.5, 6.81], [-2.16, 9.57, 7.53], [-0.02, 5.66, 8.65], [-0.01, 8.68, 9.29], [0.0, 5.82, 11.75], [0.0, 8.83, 12.39], [0.0, 9.81, 13.53], [-2.14, 7.9, 14.17], [-2.14, 5.04, 16.61], [-2.14, 8.05, 17.25], [-2.14, 9.03, 18.39], [0.0, 7.12, 19.03], [-2.13, 9.27, 21.49], [0.1, 7.37, 21.97], [0.05, 8.33, 23.07], [-2.06, 6.38, 23.68], [-4.3, 11.42, 6.81], [-8.58, 4.65, 7.53], [-2.16, 10.58, 8.65], [-6.43, 3.76, 9.29], [-2.14, 10.74, 11.75], [-6.42, 3.91, 12.39], [-6.42, 4.89, 13.53], [-4.28, 12.82, 14.17], [-4.28, 9.96, 16.61], [-4.28, 12.97, 17.25], [-8.56, 4.11, 18.39], [-2.14, 12.04, 19.03], [-8.49, 4.23, 21.55], [-2.09, 12.09, 22.26], [-6.37, 3.32, 23.27], [-4.26, 11.32, 24.21], [2.12, 6.5, 6.81], [2.12, 9.57, 7.53], [-6.44, 10.58, 8.65], [-6.43, 13.59, 9.29], [-6.42, 10.74, 11.75], [-6.42, 13.75, 12.39], [-6.42, 14.73, 13.53], [2.14, 7.9, 14.17], [2.14, 5.04, 16.61], [2.14, 8.05, 17.25], [2.14, 9.03, 18.39], [-6.42, 12.04, 19.03], [2.27, 9.25, 21.5], [-6.33, 12.18, 22.18], [-6.32, 13.2, 23.23], [2.16, 6.58, 24.05], [-0.02, 11.42, 6.81], [-4.3, 4.65, 7.53], [2.12, 10.58, 8.65], [-2.15, 3.76, 9.29], [2.14, 10.74, 11.75], [-2.14, 3.91, 12.39], [-2.14, 4.89, 13.53], [-4.28, 2.98, 14.17], [0.0, 9.96, 16.61], [-4.28, 3.13, 17.25], [-4.28, 4.11, 18.39], [-2.14, 2.21, 19.03], [-4.28, 4.17, 21.52], [-2.1, 2.28, 22.19], [-2.11, 3.36, 23.17], [0.06, 11.35, 24.24], [0.18, 11.41, 50.8], [-3.11, 3.78, 49.5], [0.87, 8.14, 49.18], [-2.18, 1.07, 48.64], [-0.4, 5.2, 47.42], [-1.06, 8.62, 47.39], [-1.42, 2.87, 46.66], [-0.04, 10.95, 46.62], [1.72, 5.15, 45.41], [0.53, 2.42, 44.89], [0.79, 7.85, 44.59], [-0.18, 5.67, 43.22], [1.97, 10.59, 42.56], [-1.36, 2.93, 41.19], [-0.89, 8.98, 40.89], [-3.98, 1.87, 40.37], [1.39, 4.39, 39.14], [0.73, 7.77, 39.12], [-3.2, 3.68, 38.37], [1.74, 10.13, 38.35], [-0.06, 5.97, 37.11], [-1.25, 3.24, 36.6], [2.57, 7.03, 36.3], [-1.96, 6.49, 34.93], [0.18, 11.41, 34.27], [-3.14, 3.75, 32.9], [0.89, 8.16, 32.59], [-2.2, 1.05, 32.08], [-0.4, 5.19, 30.83], [-1.03, 8.6, 30.8], [-1.43, 2.86, 30.05], [-0.05, 10.96, 30.07], [1.69, 5.2, 28.78], [0.53, 2.38, 28.28], [0.82, 7.9, 28.09], [-0.33, 5.26, 26.72], [-3.39, 13.05, 50.8], [-6.68, 5.42, 49.5], [-2.7, 9.78, 49.18], [-5.75, 2.71, 48.64], [-3.96, 6.84, 47.42], [-4.63, 10.26, 47.39], [-4.99, 4.51, 46.66], [-3.6, 12.59, 46.62], [-1.84, 6.79, 45.41], [-3.04, 4.06, 44.89], [-2.78, 9.49, 44.59], [-3.74, 7.31, 43.22], [-1.6, 12.23, 42.56], [-4.92, 4.57, 41.19], [-4.46, 10.62, 40.89], [-7.55, 3.51, 40.37], [-2.18, 6.03, 39.14], [-2.84, 9.41, 39.12], [-6.77, 5.32, 38.37], [-1.82, 11.77, 38.35], [-3.63, 7.6, 37.11], [-4.82, 4.88, 36.6], [-0.99, 8.67, 36.3], [-5.53, 8.13, 34.93], [-3.39, 13.05, 34.27], [-6.71, 5.39, 32.9], [-2.67, 9.8, 32.59], [-5.77, 2.69, 32.1], [-3.93, 6.84, 30.81], [-4.62, 10.26, 30.85], [-4.99, 4.5, 30.09], [-3.61, 12.59, 30.07], [-1.76, 6.77, 28.77], [-3.09, 4.02, 28.27], [-2.74, 9.51, 27.95], [-3.79, 7.28, 26.76], [3.75, 9.77, 50.8], [0.45, 2.14, 49.5], [-6.26, 11.42, 49.18], [-9.32, 4.34, 48.64], [-7.53, 8.48, 47.42], [2.51, 6.98, 47.39], [-8.55, 6.15, 46.66], [3.53, 9.31, 46.62], [-5.41, 8.42, 45.41], [-6.61, 5.7, 44.89], [-6.34, 11.13, 44.59], [-7.31, 8.95, 43.22], [-5.17, 13.87, 42.56], [-8.49, 6.21, 41.19], [2.68, 7.34, 40.89], [-0.42, 0.23, 40.37], [-5.74, 7.67, 39.14], [-6.4, 11.05, 39.12], [0.37, 2.04, 38.37], [-5.39, 13.41, 38.35], [-7.2, 9.24, 37.11], [-8.39, 6.52, 36.6], [-4.56, 10.31, 36.3], [1.61, 4.85, 34.93], [3.75, 9.77, 34.27], [0.43, 2.11, 32.9], [-6.24, 11.44, 32.59], [-9.32, 4.33, 32.1], [-7.56, 8.51, 30.82], [2.49, 6.99, 30.8], [-8.56, 6.15, 30.1], [3.54, 9.32, 30.08], [-5.4, 8.45, 28.87], [-6.63, 5.68, 28.31], [-6.32, 11.16, 27.98], [-7.31, 8.95, 26.67]], "largest_force_eV_per_A": 0.073}, "notes_on_the_results": {"warnings": ["The joined cell has next to no gap in r²SCAN, so the offsets depend on how the states there are filled."]}, "run_times": ["structure search with the learned potential PET-MAD and D3 (204 atoms): 316 s on 16 vCPUs (AMD EPYC).", "r²SCAN+rVV10 potentials and edges of a bulk crystal in our DFT code, 2 runs (4 to 12 atoms): 12 to 13 s each on 16 vCPUs (AMD EPYC, Intel Xeon).", "HSE06 band edges of a bulk crystal in our DFT code, 2 runs (4 to 12 atoms): 8 to 47 s each on 16 vCPUs (AMD EPYC, Intel Xeon).", "r²SCAN+rVV10 relaxation of a slab in our DFT code, 3 runs (96 to 204 atoms): 125 to 4,384 s each on 16 vCPUs (Intel Xeon).", "r²SCAN+rVV10 single point of a slab in our DFT code, 3 runs (96 to 204 atoms): 40 to 565 s each on 16 vCPUs (AMD EPYC)."]}